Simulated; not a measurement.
{"reaction": "SiCl3(CH2CH2CH3) + Si(CH3)(OSiH3)3 → SiCl2(CH3)(CH2CH2CH3) + SiCl(OSiH3)3", "site": "Si(CH3)(OSiH3)3 stands for a methyl. The surface is a low-k SiOCH.", "what": "Exchange. It breaks Si–Cl and Si–C, and makes Si–C and Si–Cl.", "about": "In area-selective deposition, unwanted growth often starts at a few sites or flaws of the surface that should stay bare. This is one first reaction at such a site, of a precursor, a fragment of one, an inhibitor, a co-reactant or a by-product. The second reactant is a small molecule that stands for one site of a surface, and its other groups only cap the bonds that would go on into the solid. It's free in the gas, so it lacks the solid's stiffness, crowding and neighbouring sites, and a cap that bends round and binds can set a value or a trend. Each molecule is taken as a monomer, though some dimerise, as many of Al's do. The entropies and rates are those of two free molecules, so they don't give a chance of sticking to a surface. The reaction was listed by rule, so the same pair may react faster in another way, and its molecules may never have been made. A complex may be held by a cap, and needn't be the lowest. Formulas show which atoms were joined at the start, and no multiple bonds.", "method": {"program": "PySCF 2.15.1, in Gaussian basis sets with density fitting. Elements beyond Kr have scalar-relativistic core potentials, and lighter ones no relativity.", "search": "The learned potential OrbMol-v2 searched each molecule's shapes, conformers and spins. It sought the path from random guesses with the bonds half made, and by drawing the free molecules together, and followed each saddle down on both sides. Isomers of one complex are taken to interconvert freely.", "structures": "The lowest few forms of each molecule and the lowest path's saddles were relaxed in ωB97X-D3(BJ), in def2-TZVP with def2-SVP on C and H. So were that path's intermediates, and the reactants' complex and the deepest one where the potential binds them by over 34 kJ/mol, in one whole spin. That functional also gave the harmonic vibrations (by finite differences), the dipoles, the Mayer bond orders and the Hirshfeld charges, whose free atoms are spherical, spin-restricted Hartree–Fock ones.", "energies": "Single points on those structures in def2-TZVPD, with no counterpoise correction. ωB97M-V is the main method, and each molecule has the spin that is lowest in it. Open shells are unrestricted, and so is a singlet saddle, pair's complex or molecule with a partly filled d shell, where ωB97X-D3(BJ) finds that lower. Those states were tested for stability only in that functional, from which the others start. The d⁰ molecules of Cr, Ru and Os were tested too, unless a doubt says otherwise, but are taken as open shells only where all four functionals prefer that by 8 kJ/mol or more, since exact exchange favours it. Other singlet molecules are restricted and untested. r²SCAN has no exact exchange, and usually puts barriers too low. Spin–orbit coupling is left out, but for the levels of free O, OH and halogen atoms, which are from separate first-order PBE0 runs in our DFT code.", "CCSD(T)": "On restricted Hartree–Fock orbitals with a frozen core, in def2-TZVPP, plus MP2's change on going to def2-QZVPP. It isn't extrapolated to a complete basis. Transition metals' outer s and p shells, and the d shells of Ga to Br and In to I, are correlated in these valence bases with no counterpoise correction, which overbinds their saddles and complexes (by up to 26 kJ/mol, or 39%, in a few tests in MP2).", "thermal_terms": "Ideal gases at 1 bar, of rigid rotors with unscaled harmonic vibrations, each in one conformer. The entropy of modes under about 100 cm⁻¹ is damped by Grimme's formula. All the methods share these terms.", "rates": "Transition-state theory from the free reactants over each saddle, with Eckart's tunnelling. That is in series with their meeting, as hard spheres 5 Å across, and with the products' parting, by detailed balance with such a meeting (or for a single product, with its falling apart at kT/h). They're forward rates, in the limit of high pressure, with any complex in a steady state. An error of 10 kJ/mol changes one eightfold at 300 °C. The shared entropies' error can be tenfold too, and isn't in the spread."}, "known_errors": ["Against measurements on small molecules, ωB97M-V missed three of our five marks. Its reaction enthalpies are off by 7 kJ/mol on average (8%) in 27 cases with no transition metal, which passed, and by 20 (24%) in 14 with one, which missed. Its 16 rates of abstraction are off threefold on average, which passed. Its 12 other rates are off twentyfold, and their changes between like cases by 106%, which missed. The worst are its only two of transition metals: Ti(NMe2)4 with NH3 is ten million times too slow, for no known reason, and Fe(CO)4 with H2, which changes spin, 20,000 times too fast. Its 20 activation energies are off by 7 kJ/mol (42%), which missed. In that order CCSD(T), which lacks that Ti case, is off by 6%, 16%, elevenfold, eightfold and 21%. Four more cases have no calculated rate. Nearly all the rates are of silanes and germanes, and none is of Mo, W, Ru, Rh or Ir, nor of an exchange between centres, a silylation, an addition to an oxo or a transfer of O.", "In 47 random cases with a rate, most of them small, a separate search from other random starts gave one over ten times higher in 1 (2%), by 300,000 times, and over ten times lower in 2.", "DFT refines only the potential's lowest saddle for a stage, unless that fails. ", "No site's model was checked against a measurement on a surface. So a small difference between two sites may be chance."], "molecules": {"SiCl3(CH2CH2CH3)": {"spin": "singlet", "reacting_bonds": ["Si–Cl 2.04 Å, order 1.20"], "charges_e": ["Si +0.36"], "dipole_D": 2.25, "symmetry_number": 1}, "Si(CH3)(OSiH3)3": {"spin": "singlet", "reacting_bonds": ["Si–C 1.84 Å, order 1.22"], "charges_e": ["Si +0.57"], "dipole_D": 0.15, "symmetry_number": 3}, "SiCl2(CH3)(CH2CH2CH3)": {"spin": "singlet", "reacting_bonds": ["Si–C 1.85 Å, order 1.18"], "charges_e": ["Si +0.38"], "dipole_D": 2.4, "symmetry_number": 1}, "SiCl(OSiH3)3": {"spin": "singlet", "reacting_bonds": ["Si–Cl 2.06 Å, order 1.12"], "charges_e": ["Si +0.57"], "dipole_D": 0.12, "symmetry_number": 3}}, "reaction_enthalpy_at_298_K_kJ_mol": {"ωB97M-V": -5.4, "PW6B95-D3(BJ)": -2.7, "PBE0-D3(BJ)": -5.1, "r²SCAN-D4": -6.3, "CCSD(T)": -8.2, "range": "5.5 kJ/mol, of values near zero", "signs": "agree"}, "of_which_zero_point_kJ_mol": -1.3, "reaction_entropy_at_298_K_J_mol_K": 16.0, "ωB97M-V_reaction_free_energy_at_1_bar_kJ_mol": {"100 °C": -10.8, "200 °C": -11.5, "300 °C": -12.1, "400 °C": -12.6}, "paths": [{"whole_spin": "singlet", "tries": 224, "path": "The lowest found. A lower one may exist.", "stages": [{"saddle_between": "the reactants' complex and the products' complex, by descents on the potential, whose saddle is like this one", "imaginary_mode_cm-1": "164i", "enthalpy_over_the_free_reactants_at_298_K_kJ_mol": {"ωB97M-V": 262.8, "PW6B95-D3(BJ)": 250.8, "PBE0-D3(BJ)": 256.4, "r²SCAN-D4": 265.7, "range": "14.9 kJ/mol, 6% of their mean size", "signs": "agree"}, "of_which_zero_point_kJ_mol": 6.8, "entropy_at_298_K_J_mol_K": -230.2, "parting": ["Si–Cl 2.51 Å, order 0.51", "Si–C 2.07 Å, order 0.60"], "forming": ["Si–C 2.02 Å, order 0.75", "Si–Cl 2.60 Å, order 0.43"], "other_bonds_between_the_two": ["Si–Si 2.97 Å, order 0.15"], "charge_on_the_first_reactants_atoms_e": -0.13, "structure_Å": "C 0.00 0.00 0.00; H -0.49 -0.81 -0.57; H -0.33 0.96 -0.43; H 1.09 -0.09 -0.16; C -0.34 -0.08 1.49; H -1.43 -0.02 1.62; H -0.04 -1.07 1.88; C 0.36 1.03 2.29; H 0.07 2.01 1.90; H 1.44 0.93 2.19; Si -0.12 0.98 4.09; Cl 2.29 0.99 4.76; Cl -0.27 -0.91 4.88; Cl -2.19 1.42 3.87; C -0.06 2.32 5.59; H 0.68 2.65 6.35; H -0.22 1.36 6.12; H -0.96 2.93 5.65; Si 1.43 3.44 4.67; O 1.95 3.38 3.14; Si 3.42 3.05 2.46; H 4.49 3.11 3.49; H 3.64 4.12 1.45; H 3.42 1.73 1.79; O 0.39 4.70 4.63; Si -0.15 5.59 3.35; H -0.78 4.70 2.34; H -1.15 6.54 3.87; H 0.98 6.33 2.73; O 2.54 3.82 5.78; Si 3.62 3.12 6.81; H 2.90 2.18 7.70; H 4.19 4.23 7.61; H 4.71 2.43 6.08"}], "lowest_complexes_found": [{"what": "the products' complex", "enthalpy_over_the_free_reactants_at_298_K_kJ_mol": {"ωB97M-V": -29.5, "PW6B95-D3(BJ)": -31.2, "PBE0-D3(BJ)": -29.5, "r²SCAN-D4": -25.3, "range": "5.9 kJ/mol, 20% of their mean size", "signs": "agree"}, "entropy_at_298_K_J_mol_K": -176.9, "parting": ["Si–Cl 4.17 Å, order 0.00", "Si–C 4.42 Å, order 0.00"], "forming": ["Si–C 1.85 Å, order 1.19", "Si–Cl 2.05 Å, order 1.11"], "charge_on_the_first_reactants_atoms_e": 0.02}]}], "rates": {"°C": [100, 200, 300, 400], "log10_rate_constant_cm3_per_molecule_and_s": {"ωB97M-V": [-55.2, -47.2, -41.9, -38.2], "PW6B95-D3(BJ)": [-53.5, -45.9, -40.8, -37.3], "PBE0-D3(BJ)": [-54.3, -46.5, -41.4, -37.7], "r²SCAN-D4": [-55.6, -47.5, -42.2, -38.4], "range": [2.1, 1.6, 1.4, 1.1]}, "ωB97M-V_log10_chance_per_collision": [-45.6, -37.6, -32.4, -28.7], "ωB97M-V_limited_at_300_°C_by": "a saddle", "ωB97M-V_tunnelling_factor_at_the_highest_saddle": [1.0, 1.0, 1.0, 1.0]}, "run_times": ["search over shapes, conformers and spins, with the learned potential OrbMol-v2, 4 runs (14 to 20 atoms): 45 to 109 s each on 4 vCPUs (AMD EPYC, Intel Xeon).", "ωB97X-D3(BJ) relaxations and vibrations, and single points in four functionals, in PySCF, 2 runs (14 to 17 atoms): 528 to 882 s each on 8 vCPUs (AMD EPYC).", "ωB97X-D3(BJ) relaxations and vibrations, and single points in four functionals, in PySCF, 2 runs (17 to 20 atoms): 697 to 846 s each on 16 vCPUs (AMD EPYC).", "search for a reaction's path, with the learned potential OrbMol-v2, 2 runs (34 atoms): 1,431 to 1,819 s each on 16 vCPUs (AMD EPYC).", "ωB97X-D3(BJ) saddle search and vibrations, and single points in four functionals, in PySCF (34 atoms): 7,556 s on 32 vCPUs (Intel Xeon).", "ωB97X-D3(BJ) relaxation of a complex, its vibrations, and single points in four functionals, in PySCF (34 atoms): 5,806 s on 32 vCPUs (AMD EPYC).", "CCSD(T) in a triple-zeta basis, and MP2 in that and a quadruple-zeta one, in PySCF, 2 runs (14 to 17 atoms): 1,480 to 2,112 s each on 16 vCPUs (AMD EPYC, Intel Xeon).", "CCSD(T) in a triple-zeta basis, and MP2 in that and a quadruple-zeta one, in PySCF, 2 runs (17 to 20 atoms): 2,468 to 6,911 s each on 32 vCPUs (AMD EPYC)."]}